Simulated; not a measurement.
{"formula": "La2Ni4AgSi3", "space_group": "P-4m2", "property": "Bader charges", "method": {"name": "r²SCAN, with Bader's analysis of the density", "program": "our DFT code", "known_error": "In our tests on over 100 crystals, our DFT code's and VASP's mean charges of an element differed by 0.01 e in the median, and by about 0.3 e at most, in perchlorates, where our DFT code's match a calculation with all the electrons."}, "notes": ["Sites are numbered by element in the order of the structure's list, and are given only where an element's atoms differ by 0.05 e or more.", "A Bader charge is not an oxidation state: in a salt it's usually smaller, and in an alloy it also counts how the atoms share the space.", "Our own script averages the atoms' charges, and gives any maximum of the density on a bond between two like atoms of a non-metal or metalloid to those atoms.", "Electrons between the atoms, as in an electride, count as an atom's unless the density has a maximum there."], "structure": {"cell": {"a": 4.166, "c": 9.631}, "sites": [["La", "2g", 0, 0.5, 0.246], ["Ni", "1a", 0, 0, 0], ["Ni", "1b", 0.5, 0.5, 0], ["Ni", "2g", 0, 0.5, 0.6423], ["Ag", "1c", 0.5, 0.5, 0.5], ["Si", "1d", 0, 0, 0.5], ["Si", "2g", 0, 0.5, 0.8833]], "relaxed_in": "r²SCAN", "starting_structure": "a guess, made by putting other elements into a known structure and scaling its cell"}, "values": {"mean_charges_e": {"La": 1.55, "Ni": -0.51, "Ag": -0.33, "Si": -0.24}, "charges_of_unlike_sites_e": {"Si1": -0.35, "Si2": -0.19}, "mean_basin_volumes_Å3": {"La": 20.1, "Ni": 14.8, "Ag": 17.7, "Si": 16.8}}, "ground_state": {"method": "r²SCAN", "program": "our DFT code", "energy_above_hull_meV_per_atom": 84, "magnetic_order": "none"}, "run_times": {"this_property": ["Our DFT code, r²SCAN single point with Bader charges (10 atoms, 576 k-points): 42 s on 4 vCPUs (AMD EPYC)."]}}